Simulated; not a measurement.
{"formula": "Lu4Zr3O12", "space_group": "P1", "property": "surface energy and band edges", "of": {"face": "(-3 2 1)", "terminations": ["Lu4Zr3O11, with O at 0.35 Å beneath it as cut", "O, with Lu4Zr3O11 at 0.35 Å beneath it as cut"]}, "method": {"name": "r²SCAN on a slab", "program": "dft"}, "notes": ["The cut breaks 10.6 Lu–O (2.16 to 2.67 Å) and 7.6 Zr–O (2.07 to 2.43 Å) bonds per nm², for the two new faces together.", "The slab's two sides differ, so its energy and stress are their means, and any pair of numbers is in the order of the terminations.", "The slab is bare and stoichiometric. A learned potential (PET-OMat) chose its cut.", "The remaining notes are on the crystal's structure and ground state.", "The gap in r²SCAN is typically 20 to 30% too narrow, by our tests."], "caution": "Some of these results are doubtful; see the notes after them.", "values": {"mean_surface_energy_J_per_m2": null, "ionisation_energy_eV": null, "electron_affinity_eV": null}, "structure": {"cell": {"a": 6.299, "b": 6.316, "c": 6.323, "alpha": 99.11, "beta": 99.59, "gamma": 99.35}, "sites": [["Lu", "1a", 0, 0, 0], ["Lu", "1a", 0.0888, 0.5499, 0.2497], ["Lu", "1a", 0.5334, 0.2961, 0.1751], ["Lu", "1a", 0.7014, 0.8251, 0.469], ["Zr", "1a", 0.2505, 0.0791, 0.5487], ["Zr", "1a", 0.3924, 0.6916, 0.8607], ["Zr", "1a", 0.7807, 0.3843, 0.7216], ["O", "1a", 0.0733, 0.5954, 0.9026], ["O", "1a", 0.2138, 0.256, 0.2942], ["O", "1a", 0.3155, 0.7618, 0.544], ["O", "1a", 0.3358, 0.0069, 0.9359], ["O", "1a", 0.4482, 0.3698, 0.7642], ["O", "1a", 0.4697, 0.6304, 0.1752], ["O", "1a", 0.5707, 0.1211, 0.4586], ["O", "1a", 0.7136, 0.7542, 0.8036], ["O", "1a", 0.817, 0.5025, 0.442], ["O", "1a", 0.8163, 0.2733, 0.0268], ["O", "1a", 0.9744, 0.125, 0.6782], ["O", "1a", 0.9806, 0.8699, 0.2945]], "relaxed_in": "r²SCAN", "starting_structure": "a guess, made by putting other elements into another crystal's structure, and relaxing or resizing it with learned potentials", "slab": {"atoms": 171, "thickness_A": 16.4, "surface_cell": {"a": 8.98, "b": 15.0, "gamma": 78.5}}}, "ground_state": {"method": "r²SCAN", "program": "dft", "energy_above_hull_meV_per_atom": 0, "magnetic_order": "none"}, "notes_on_the_results": {"notes": ["As cut, the slab has an electric field inside, from a polar cut or from charge that passes between its sides, and it wasn't relaxed. Another termination of this face needn't have one. Such a field tilts a slab's levels, and makes its energy depend on its thickness. So its figures are unreliable, and none is given as a value."], "on_the_method": {"known_error": "None applies, since it gives no value."}}, "run_times": {"this_property": ["The learned potential PET-OMat, first guess at the structure, which DFT may not use (19 atoms): 8 s on 4 vCPUs (Intel Xeon).", "The learned potential PET-OMat, screening and relaxations of candidate slabs, 6 runs (at most 128 atoms): from 67 s (1 face) to 10 min (22 faces) on 16 vCPUs, summing to 18 min.", "r²SCAN single point, 14 runs: from 8 s (19 atoms, 84 k-points) to 7.1 min (171 atoms, 6 k-points, cell with vacuum) on 16 vCPUs, summing to 31 min.", "r²SCAN single point (19 atoms, 56 k-points): 26 s on 4 vCPUs (Intel Xeon).", "r²SCAN relaxation in a fixed cell, 2 runs (4 k-points, cell with vacuum): 3.6 min (171 atoms, 7 steps) and 4.4 min (114 atoms, 6 steps) on 16 vCPUs.", "r²SCAN single point with band energies (171 atoms, 6 k-points, bands at 17 k-points, cell with vacuum): 9.4 min on 16 vCPUs (Intel Xeon).", "r²SCAN single point with band energies, 2 runs (19 atoms, bands at 1 k-point): 11 s (3×3×3 k-mesh) and 14 s (36 k-points) on 4 vCPUs (AMD EPYC).", "HSE06 single point with band energies (19 atoms, 3×3×3 k-mesh, bands at 9 k-points): 55 s on 16 vCPUs (Intel Xeon).", "HSE06 single point (114 atoms, 2 k-points, cell with vacuum): 2.2 min on 16 vCPUs (AMD EPYC).", "Together these used 19 vCPU-hours.", "These runs were for 6 cuts of its faces together."]}}